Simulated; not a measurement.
{"property": "migration barrier, by several methods", "host": "GaSb", "host_structure": "zinc-blende", "defect": "interstitial W", "charge": 0, "unpaired_electrons": 0, "definition": "The highest point of the lowest path that was found on which the guest can travel without end in at least one direction, counted from the defect's lowest form (a form is a relaxed local minimum), at a fixed charge and spin. As for diffusion in equilibrium, the path needn't pass through that form, though a guest that starts there has to get out of it first. The guest may take a host atom's site while that atom stays beside it (within 3.3 Å for the lowest form, unless the path has a lower one, and about 4.7 Å on the way, or 0.3 Å more in the larger cell). It leaves out the energy to form the defect, and any trapping at others. That path is r²SCAN's, for travel in all three dimensions. A rough first look in r²SCAN tried the charges +2, +1 and 0. This one was taken as the lowest of those over part of the gap. It needn't be the stable one at a given Fermi level.", "in_every_method": "The structures are r²SCAN's, in fixed supercells on the host's r²SCAN lattice, and the other methods' values are at those. A method shares the doubts of those that it builds on. There is no zero-point, thermal or spin–orbit term, and the two functionals have no added dispersion term. The values are for supercells with no spin polarisation, and a state with opposite moments on two parts of the defect can be lower.", "check_against_measurements": "The measured barriers were of guests and vacancies, mostly in silicon, all under 2.1 eV, and none of a halogen. RPA+ and CCSD(T) came no nearer than r²SCAN. The search can miss a lower form or path, which no later method would mend, and a measured barrier can include trapping or be along a harder direction.", "methods": [{"method": "r²SCAN", "program": "dft", "how": "Plane-wave PAW DFT, on the host's r²SCAN lattice, with the supercell fixed and all atoms free. Forms were relaxed from many starts and joined by climbing-image elastic bands, in r²SCAN at 420 eV, in 64 sites with 2×2×2 k-points. The search then went on from its low forms and hops in 128 sites with one mean-value k-point. In all it took 270 relaxations and 156 bands in r²SCAN. r²SCAN's barrier is from single points on the deciding structures, at 520 eV with 2×2×2 k-points. Those runs were made earlier, and aren't among the times below.", "known_error": "It missed 20 measured barriers in covalent semiconductors by 0.11 eV on average (at worst 0.75 too low).", "doubts": ["Some of these results are doubtful; see the notes after them."], "barrier_eV": 1.81, "notes_on_the_results": {"doubts": ["At the highest saddle the closed shell isn't the lowest electronic state. With opposite spins free to part, and no net moment, a single point is lower in HSE06, at its own highest saddle in the smaller cell, by 0.20 eV. In r²SCAN a state with two unpaired electrons is 0.06 eV lower than the closed shell. The barrier as calculated is the closed shell's, and so may be too high, though another hop, which wasn't tested, could limit its fall. That was in the earlier runs, in which HSE06 also relaxed the structures.", "If the spin changes on the way, to 2 unpaired electrons, the barrier in r²SCAN in the smaller cell could be as low as 1.24 eV. The crossing between the spins wasn't calculated.", "In r²SCAN, in the smaller cell, this record's own spin lies at only 1.50 eV at the highest saddle of the path with 2 unpaired electrons. So the search may have missed a lower path that needs no change of spin, though that path wasn't followed in this spin, and could be higher elsewhere.", "If the spin changes on the way, to 4 unpaired electrons, the barrier in HSE06 could be as low as 1.10 eV. The crossing between the spins wasn't calculated. That was in the earlier runs, in which HSE06 also relaxed the structures."]}}, {"method": "HSE06", "program": "dft", "how": "r²SCAN's value, plus the change from r²SCAN to HSE06 in self-consistent single points, in 64 sites at 520 eV with 2×2×2 k-points.", "known_error": "It missed 20 measured barriers in covalent semiconductors by 0.14 eV on average (at worst 0.76 too low).", "barrier_eV": 1.92}, {"method": "RPA+ on r²SCAN's orbitals", "program": "dft", "how": "r²SCAN's value, plus the change from r²SCAN to exact exchange with random-phase correlation and a local short-range correction, evaluated once on r²SCAN's orbitals. That is for the whole cell of 64 sites at 500 eV, without the cores' correlation, at the one k-point (½, ½, 0).", "known_error": "It missed 19 measured barriers in covalent semiconductors by 0.11 eV on average (at worst 0.78 too low). Another k-point moved its change by up to 0.24 eV in a test with a small gap, and by 0.03 or less in four others.", "barrier_eV": 1.67, "each_run_with_its_scf": ["54.8 minutes on 32 vCPUs, with 29 GiB", "56.3 minutes on 32 vCPUs, with 30 GiB"]}, {"method": "RPA+ on HSE06's orbitals", "program": "dft", "how": "HSE06's value, plus the change from HSE06 to exact exchange with random-phase correlation and a local short-range correction, evaluated once on HSE06's orbitals. That is for the whole cell of 64 sites at 500 eV, without the cores' correlation, at the one k-point (½, ½, 0).", "known_error": "It missed 20 measured barriers in covalent semiconductors by 0.11 eV on average (at worst 0.77 too low). Other k-points moved its change by up to 0.05 eV in five hops in Si and Ge.", "barrier_eV": 1.72, "each_run_with_its_scf": ["48.1 minutes on 32 vCPUs, with 38 GiB", "109.8 minutes on 32 vCPUs, with 38 GiB"]}, {"method": "CCSD(T) embedded in RPA+", "program": "dft", "how": "The value in RPA+ on HSE06's orbitals, plus the change when coupled cluster with singles, doubles and perturbative triples replaces it for a region around the defect, in the same cell and at the same k-point. It keeps about 8 to 11 virtual natural orbitals for each occupied one, with an MP2 correction for more. The rest of the crystal stays in RPA+.", "known_error": "It missed 20 measured barriers in covalent semiconductors by 0.11 eV on average (at worst 0.73 too low). A larger region or more virtual orbitals moved it by up to 0.03 eV in five simple closed-shell hops.", "why_null": "It wasn't run, since a region of whole shells, with all the nearest neighbours of the atoms that change, would have over about 48 occupied orbitals, the limit that was set for these machines' memory.", "barrier_eV": null}], "structures": {"about": "r²SCAN's places in the smaller cell, in Å, of the atoms near the change, at the minimum and then at the saddle, where like atoms are paired by nearness. The saddle needn't lie beside the minimum, so the arrows needn't show a single hop, and an atom's periodic image may be nearer to the guest than the place that is shown.", "unit_cell_ang": [[6.132, 0.0, 0.0], [0.0, 6.132, 0.0], [0.0, 0.0, 6.132]], "supercell_ang": [[0.0, 0.0, 12.265], [12.265, 0.0, 0.0], [0.0, 12.265, 0.0]], "atoms": ["W 0.00 0.00 0.00 → -0.52 0.53 -2.35", "Ga -1.44 1.43 -1.42 → -0.01 0.02 0.15", "Ga -3.06 3.06 0.29 → -2.57 2.58 -0.30", "Sb -1.45 1.45 1.69 → -1.45 1.45 1.78", "Ga 0.29 3.06 -3.06 → -0.01 3.03 -2.86", "Sb -4.63 4.63 1.67 → -4.35 4.35 1.47", "Ga -3.06 -0.29 -3.06 → -3.03 0.01 -2.86", "Sb -4.47 1.41 -1.41 → -4.65 1.45 -1.43", "Sb -1.41 4.47 -1.41 → -1.45 4.65 -1.43", "Sb -1.45 -1.68 -1.45 → -1.39 -1.87 -1.48", "Sb 1.68 1.45 -1.45 → 1.88 1.39 -1.48", "Sb 1.54 -1.54 1.54 → 1.61 -1.61 1.56", "Sb -1.41 1.41 -4.46 → -1.39 1.39 -4.74"]}, "run_times": ["r²SCAN single point, in the DFT code, 2 runs (65 atoms): 47 s each on 16 vCPUs (Intel Xeon).", "HSE06 single point, in the DFT code, 2 runs (65 atoms): 624 to 629 s each on 16 vCPUs (Intel Xeon).", "RPA+ single point on r²SCAN's orbitals, in the DFT code, 2 runs (65 atoms): 3,287 to 3,381 s each on 32 vCPUs (AMD EPYC, Intel Xeon).", "RPA+ single point on HSE06's orbitals, in the DFT code, 2 runs (65 atoms): 2,886 to 6,588 s each on 32 vCPUs (AMD EPYC, Intel Xeon)."]}